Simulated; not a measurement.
{"formula": "NdGdS3", "space_group": "Cmcm", "property": "effective masses", "method": {"name": "r²SCAN without spin–orbit coupling or phonons, as the bare bands' conductivity masses, averaged over each edge's carriers at 300 K", "program": "Our DFT code and BoltzTraP2 26.3.1", "known_error": "We have no test on magnets, whose masses depend strongly on the functional."}, "notes": ["A carrier's mass is the harmonic mean over directions.", "The distance to the next band is the least at one k-point, among the states within 0.1 eV of the edge.", "A density-of-states mass is that of one band with both spins which would hold as many carriers.", "Spin–orbit coupling on its heavy atoms can change the masses markedly.", "Real 4f levels, which are left out, can lie within the gap, and then take the place of a band edge.", "The moments are held in their order, which a real crystal may have lost at 300 K. Another order, even of nearly the same energy, can halve or double a heavy mass.", "Coordinates of k are in the reciprocal axes of the conventional cell.", "The remaining notes are on the crystal's structure and ground state.", "Nd is calculated as trivalent, with its 4f electrons held in the core, so their moment and levels are left out. Its PAW file is pslibrary's, regenerated with an added f projector that was set by agreement with VASP.", "r²SCAN can choose the wrong magnetic order, or give one to a crystal that really has none."], "caution": "The crystal's structure or ground state is in some doubt; see the notes after the results.", "structure": {"cell": {"a": 3.925, "b": 12.874, "c": 9.636}, "sites": [["Nd", "4c", 0, 0.2521, 0.25], ["Gd", "4a", 0, 0, 0], ["S", "4c", 0, 0.9064, 0.25], ["S", "8f", 0, 0.3563, 0.5675]], "relaxed_in": "r²SCAN", "starting_structure": "a guess, made by putting other elements into another crystal's structure, and relaxing or resizing it with learned potentials"}, "values": {"electron_mass_mₑ": 0.53, "electron_masses_by_direction_mₑ": {"along a": 0.39, "along c": 0.64, "along b": 0.67}, "electron_density_of_states_mass_mₑ": 0.34, "effective_density_of_conduction_states_at_300_K_per_cm3": 5e+18, "conduction_bottom_at": "zone-boundary point k = (0, 1, 0)", "distance_to_the_next_conduction_band_of_its_spin_eV": 0.76, "distance_to_the_conduction_bottom_of_the_other_spin_eV": 0.28, "hole_mass_mₑ": 0.71, "hole_masses_by_direction_mₑ": {"along c": 0.35, "along a": 1.4, "along b": 1.5}, "hole_density_of_states_mass_mₑ": 0.53, "effective_density_of_valence_states_at_300_K_per_cm3": 9.8e+18, "valence_top_at": "Γ", "distance_to_the_next_valence_band_of_its_spin_eV": 0.31, "distance_to_the_valence_top_of_the_other_spin_eV": 0.21}, "ground_state": {"method": "r²SCAN", "program": "our DFT code", "energy_above_hull_meV_per_atom": 13, "magnetic_order_without_the_4f_moments_of_Nd": "ferromagnetic", "kind_of_order_is_decided_in_this_method": false}, "notes_on_the_results": {"notes": ["The remaining notes are on the crystal's structure and ground state.", "Another structure of this formula, one built by analogy with a form of NdTmS₃, in space group P2_1/m, lies 9 meV per atom below the crystal.", "The magnetic order is undecided, since the lowest states are too close to rank with confidence.", "The gap depends on the order: in r²SCAN and on the same k-points, another state, with opposed spins and no net moment, has a gap that is 0.20 eV wider.", "At its size, the gap in r²SCAN is typically 20 to 40% too narrow, by our tests, and can be under half the real one."]}, "run_times": {"this_property": ["Our DFT code, r²SCAN single point with band energies, 6 runs (10 atoms, 160 k-points, spin-polarised): from 10 s (bands at 160 k-points) to 42 s (bands at 320 k-points) on 16 vCPUs, summing to 2.2 min.", "BoltzTraP2, band interpolation and Boltzmann transport (10 atoms, 7 bands, 499 irreducible k-points): 20 s on 4 vCPUs (Intel Xeon).", "Together these used 36 vCPU-minutes."]}}